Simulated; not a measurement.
{"material": "amorphous Si₇₈Al₁₂Ti₁₀ oxide", "family": "silicate, aluminate and oxynitride glasses", "design": {"Al": 12, "Mg": 0, "Sr": 0, "La": 0, "Y": 0, "Sc": 0, "Ta": 0, "Ti": 10, "nitrogen": 0}, "nominal_atomic_percent": {"Si": 26.53, "Al": 4.08, "Ti": 3.4, "O": 65.99}, "method": "One small cell of this glass, which a learned potential quenched from the melt. r²SCAN in the DFT code relaxed the atoms without spin, in a cell whose volume the potential had set, and HSE06 was run on the result. A gap lies between a cell's highest filled and lowest empty levels at Γ, so tail and defect states count. The formation energy is from the elements' crystals and O₂ and N₂ molecules, with no correction. The quench is many orders of magnitude faster than any real melt's, and the glass has no hydrogen or pores, so a deposited film may be denser or lighter. This composition may crystallise or unmix when it is really melted.", "check_against_measurements": "None of these values has been checked against measurements.", "atoms_in_the_cell": {"Al": 4, "O": 52, "Si": 21, "Ti": 2}, "shows_crystalline_order": false, "formation_energy_ev_per_atom": -2.933, "r2scan_gap_ev": 4.163, "hse06_gap_ev": 5.567, "relaxation": {"converged": true, "steps": 5, "energy_change_ev": -0.081, "largest_force_left_ev_per_angstrom": 0.051}, "structure_from_the_learned_potential": {"cubic_cell_side_angstrom": 10.627, "positions_angstrom": {"Al": [[8.96, 1.926, 5.392], [4.859, 8.414, 5.623], [4.313, 5.902, 3.454], [6.254, 1.809, 5.659]], "O": [[3.401, 2.26, 3.0], [0.922, 8.142, 6.191], [4.109, 9.071, 4.133], [5.052, 1.671, 6.905], [7.605, 3.135, 5.773], [3.751, 4.616, 0.582], [9.328, 10.067, 10.237], [9.658, 9.951, 2.113], [6.218, 9.298, 2.5], [0.191, 3.448, 8.516], [1.57, 3.539, 1.631], [10.581, 5.983, 7.405], [3.857, 9.594, 1.361], [6.381, 9.125, 5.999], [2.762, 5.663, 2.772], [5.647, 3.578, 2.194], [0.011, 7.958, 0.556], [10.387, 2.274, 6.26], [5.767, 1.678, 4.036], [3.459, 5.533, 6.789], [2.602, 1.24, 0.718], [4.035, 3.389, 8.9], [1.576, 5.895, 0.393], [4.378, 6.087, 9.116], [2.086, 1.759, 7.658], [4.254, 0.466, 9.589], [8.188, 9.834, 7.927], [6.006, 4.875, 6.815], [4.936, 7.228, 2.341], [0.423, 9.735, 4.199], [2.039, 7.152, 8.412], [5.172, 1.204, 1.4], [4.157, 8.045, 7.172], [8.184, 3.513, 1.269], [10.137, 7.088, 4.355], [7.21, 5.608, 1.664], [4.601, 4.449, 4.496], [9.966, 5.691, 1.668], [4.96, 6.727, 4.999], [6.08, 4.309, 10.227], [7.689, 0.734, 5.926], [9.335, 1.248, 3.878], [10.425, 8.563, 8.432], [8.814, 4.803, 3.677], [0.965, 1.162, 2.683], [9.872, 5.663, 9.792], [9.032, 9.047, 5.645], [10.421, 0.689, 8.297], [8.114, 8.111, 0.923], [8.235, 5.84, 5.897], [7.665, 7.202, 3.734], [8.444, 4.416, 7.973]], "Si": [[0.66, 7.447, 7.634], [0.052, 6.357, 0.382], [0.476, 2.047, 7.679], [4.636, 8.905, 2.631], [2.105, 2.062, 2.03], [2.391, 4.938, 1.398], [8.759, 6.258, 4.449], [5.01, 2.158, 2.729], [4.004, 0.416, 0.57], [9.968, 4.839, 8.401], [10.457, 8.525, 5.065], [4.519, 4.629, 9.802], [6.646, 4.117, 1.075], [4.76, 5.292, 5.855], [10.385, 0.249, 3.217], [9.449, 9.038, 0.822], [7.775, 9.767, 6.361], [3.524, 6.769, 7.894], [9.626, 9.958, 8.673], [7.585, 4.562, 6.623], [8.695, 4.851, 2.079]], "Ti": [[3.841, 1.719, 8.227], [6.925, 7.646, 2.184]]}}, "structure_relaxed_by_dft": {"cubic_cell_side_angstrom": 10.627, "positions_angstrom": {"Al": [[8.961, 1.897, 5.398], [4.852, 8.414, 5.633], [4.302, 5.91, 3.48], [6.228, 1.792, 5.663]], "O": [[3.41, 2.29, 2.991], [0.947, 8.136, 6.18], [4.107, 9.076, 4.147], [5.029, 1.647, 6.901], [7.598, 3.134, 5.742], [3.736, 4.559, 0.59], [9.351, 10.078, 10.222], [9.736, 9.946, 2.096], [6.209, 9.298, 2.496], [0.213, 3.45, 8.511], [1.541, 3.532, 1.641], [10.576, 5.98, 7.38], [3.851, 9.6, 1.381], [6.387, 9.113, 5.984], [2.767, 5.627, 2.783], [5.67, 3.577, 2.202], [0.025, 7.951, 0.507], [10.383, 2.289, 6.252], [5.765, 1.655, 4.029], [3.472, 5.527, 6.805], [2.6, 1.247, 0.732], [4.044, 3.383, 8.888], [1.573, 5.871, 0.409], [4.347, 6.091, 9.147], [2.081, 1.74, 7.677], [4.25, 0.478, 9.597], [8.166, 9.811, 7.939], [6.008, 4.854, 6.83], [4.926, 7.23, 2.367], [0.46, 9.741, 4.211], [2.024, 7.133, 8.406], [5.162, 1.206, 1.407], [4.154, 8.048, 7.195], [8.184, 3.547, 1.255], [10.129, 7.109, 4.362], [7.195, 5.637, 1.668], [4.601, 4.448, 4.516], [9.947, 5.72, 1.661], [4.958, 6.725, 5.023], [6.071, 4.332, 10.233], [7.676, 0.73, 5.949], [9.325, 1.206, 3.885], [10.414, 8.55, 8.402], [8.798, 4.829, 3.663], [0.987, 1.174, 2.724], [9.887, 5.648, 9.777], [9.057, 9.084, 5.655], [10.403, 0.676, 8.243], [8.14, 8.15, 0.94], [8.207, 5.853, 5.875], [7.661, 7.245, 3.732], [8.471, 4.392, 7.935]], "Si": [[0.658, 7.442, 7.61], [0.056, 6.35, 0.367], [0.478, 2.042, 7.668], [4.627, 8.903, 2.644], [2.109, 2.068, 2.042], [2.386, 4.908, 1.413], [8.752, 6.28, 4.435], [5.009, 2.161, 2.731], [3.994, 0.421, 0.576], [9.986, 4.83, 8.381], [10.471, 8.542, 5.074], [4.504, 4.619, 9.806], [6.647, 4.147, 1.079], [4.763, 5.288, 5.867], [10.415, 0.244, 3.233], [9.486, 9.047, 0.805], [7.767, 9.758, 6.371], [3.518, 6.765, 7.901], [9.618, 9.95, 8.65], [7.583, 4.555, 6.602], [8.684, 4.874, 2.062]], "Ti": [[3.833, 1.713, 8.239], [6.928, 7.68, 2.17]]}}, "run_times": ["a learned potential's quench at 7 K/ps in LAMMPS, 4 melts to a run, 4 runs (400 atoms): 3,685 to 3,725 s each on 4 vCPUs (AMD EPYC).", "a learned potential's quench of 6 small cells in LAMMPS (79 atoms): 192 s on 4 vCPUs (AMD EPYC).", "r²SCAN relaxation, 6 runs (77 to 82 atoms): 52 to 97 s each on 16 vCPUs (AMD EPYC, Intel Xeon).", "r²SCAN single point, 6 runs (77 to 82 atoms): 8 to 22 s each on 16 vCPUs (Intel Xeon).", "HSE06 single point, 6 runs (77 to 82 atoms): 13 to 33 s each on 16 vCPUs (AMD EPYC, Intel Xeon)."]}